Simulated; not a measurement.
{"formula": "Cm3P2S", "space_group": "Immm", "property": "plasma frequency and Fermi velocity", "method": {"name": "r²SCAN", "program": "The DFT code and BoltzTraP2 26.3.1", "known_error": "In our tests on 28 metals, its plasma frequencies missed the measured ones by 13% in the median and were mostly too high, most of all in the magnets Fe and FeSn, at 1.7 and 2.6 times the measured."}, "notes": ["BoltzTraP2 interpolated the bands from 1513 irreducible k-points. The sums over the Fermi surface are at 300 K, without spin–orbit coupling, averaged over magnetic domains. The plasma frequency is Drude's, unscreened. All electrons are taken to have one mean free path λ, which isn't calculated. Correlations that make electrons heavier are left out.", "In reality an actinide's 5f bands are much changed by spin–orbit coupling and by correlation, which are left out, so these figures are only a rough guide wherever those bands reach the Fermi level.", "These are the figures of the magnetic order that is given, and can change much with that order.", "The remaining notes are on the crystal's structure and ground state.", "Nearly all the compounds of Cm from which the hull is built are copies of like elements' compounds, so a missing competing phase is likelier than usual.", "r²SCAN can choose the wrong magnetic order in a metal."], "structure": {"cell": {"a": 4.059, "b": 5.739, "c": 12.172}, "sites": [["Cm", "2a", 0, 0, 0], ["Cm", "4i", 0, 0, 0.3295], ["P", "4j", 0.5, 0, 0.166], ["S", "2d", 0.5, 0, 0.5]], "relaxed_in": "r²SCAN", "starting_structure": "a guess, made by putting other elements into another crystal's structure, with its cell estimated from like compounds, by learned potentials and a fit to DFT's volumes"}, "values": {"plasma_frequency_eV": 3.18, "rms_fermi_velocity_1e5_m_per_s": 5.87, "resistivity_times_mean_free_path_1e-16_ohm_m2": 29.4, "lowest_plasma_frequency_eV": 2.36, "highest_plasma_frequency_eV": 3.59, "resistivity_times_mean_free_path_along_best_axis_1e-16_ohm_m2": 23.5, "resistivity_times_mean_free_path_along_worst_axis_1e-16_ohm_m2": 51.1}, "ground_state": {"method": "r²SCAN", "program": "dft", "energy_above_hull_meV_per_atom": 0, "magnetic_order": "antiferromagnetic"}, "notes_on_the_results": {"notes": ["The plasma frequency is 3.59 eV along a, 3.44 along c and 2.36 along b, with a root mean square of 3.18. On their own k-mesh, these sums have 0.26 states per eV and atom at the Fermi level.", "The resistivity times λ is 23.5 × 10⁻¹⁶ Ω m² along a, 25.0 along c and 51.1 along b, with a harmonic mean of 29.4.", "The remaining notes are on the crystal's structure and ground state.", "An estimate puts this formula's other structure higher. It rests on a stored DFT result in the DFT code's r²SCAN+rVV10, shifted by a fit to the scale of the DFT code's r²SCAN. Only the shift depends on a structure that a learned potential relaxed."]}, "run_times": {"this_property": ["r²SCAN single point with band energies, 11 runs (12 atoms, 288 k-points, spin-polarised): from 78 s (bands at 85 k-points) to 3.6 min (bands at 320 k-points) on 16 vCPUs (Intel Xeon), summing to 24 min.", "BoltzTraP2, band interpolation and Boltzmann transport, 4 runs (12 atoms, 8 bands): from 4 s (551 irreducible k-points) to 10 s (1,513 irreducible k-points) on 4 vCPUs (AMD EPYC), summing to 28 s.", "Together these used 6.3 vCPU-hours."]}}